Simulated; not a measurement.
{"formula": "Ba3Al2Te6", "space_group": "C2/c", "property": "orbital make-up of the electronic states", "method": {"name": "r²SCAN+rVV10, with Löwdin's projections of the states", "program": "our DFT code", "known_error": "In our tests on 61 crystals, our DFT code and VASP agreed within 0.05 eV on a centre and 1 point on a share nine times in ten, but another choice of orbitals often changes a share by 10 to 60% of itself, and typically moves a centre by 0.1 eV, or by 0.3 for an early metal's d and 0.7 for a metal's p."}, "notes": ["Our DFT code projects the states on free atoms' orbitals, made orthogonal by Löwdin's method, and our own script averages over energy, so counts and shares are approximate.", "A shell's centre is the mean energy of the middle 80% of its filled states, over all its element's atoms, and its marks are the means around their 10% and 90% points. Its count includes its share of the bonds, so a formally empty shell has one too.", "Energies are from the valence-band top, and states are counted down to −17 eV. A shell may have gaps between its marks, so its centre is a mean and needn't be a level. Weight in a distant band can pull a mark far out, and the centre too.", "The shares of the highest filled and the lowest empty state are means over any states that are degenerate with them. Those within 0.3 eV can differ, since a flatter band nearby can outweigh that state.", "The rest of the states lies in shells that aren't named, such as most elements' outer s, or in no orbital, as between the atoms. Most metals' empty p shells aren't projected on, so their neighbours' counts and shares take in part of that weight.", "The empty d shell of Ba is projected on for the shares, and not for the counts.", "The d shell of Ba is wide enough to take in part of the neighbours' states, so its weight in the filled states can be too high.", "These states are calculated without spin–orbit coupling, which would split Ba 5p and Te 5p.", "The remaining notes are on the crystal's structure and ground state.", "The gap in r²SCAN+rVV10 is typically 20 to 30% too narrow, by our tests.", "With spin–orbit coupling a gap in r²SCAN+rVV10 is usually too narrow, so it needn't be nearer the real one than the gap without."], "caution": "The crystal's structure or ground state is in some doubt; see the notes after the results.", "structure": {"cell": {"a": 10.109, "b": 15.879, "c": 10.106, "beta": 91.18}, "sites": [["Ba", "4e", 0, 0.0353, 0.25], ["Ba", "8f", 0.0896, 0.3598, 0.0144], ["Al", "8f", 0.1842, 0.1614, 0.5623], ["Te", "8f", 0.0683, 0.1392, 0.9581], ["Te", "8f", 0.1774, 0.4575, 0.3288], ["Te", "8f", 0.2189, 0.3091, 0.6768]], "relaxed_in": "r²SCAN+rVV10", "starting_structure": "a guess, made by putting other elements into a known structure and scaling its cell"}, "values": {"filled_shells": {"Ba 5p": {"electrons_per_atom": 6.0, "centre_eV": -13.19, "lower_mark_eV": -13.4, "upper_mark_eV": -12.6}, "Al 3p": {"electrons_per_atom": 1.9, "centre_eV": null, "lower_mark_eV": null, "upper_mark_eV": -1.6}, "Te 5s": {"electrons_per_atom": 1.8, "centre_eV": -10.29, "lower_mark_eV": -11.3, "upper_mark_eV": -7.6}, "Te 5p": {"electrons_per_atom": 4.9, "centre_eV": -1.69, "lower_mark_eV": -3.8, "upper_mark_eV": -0.5}}, "shares_within_0.3_eV_of_the_valence_band_top_percent": {"Te 5p": 90, "Ba 5d": 6, "Al 3p": 1, "Te 5s": 1, "the rest": 3}, "shares_within_0.3_eV_of_the_conduction_band_bottom_percent": {"Ba 5d": 49, "Te 5p": 11, "Al 3p": 7, "Te 5s": 3, "the rest": 29}, "shares_of_the_highest_filled_state_percent": {"Te 5p": 93, "Ba 5d": 4, "Te 5s": 1, "the rest": 2}, "shares_of_the_lowest_empty_state_percent": {"Ba 5d": 40, "Te 5p": 14, "Al 3p": 7, "Te 5s": 4, "the rest": 35}}, "ground_state": {"method": "r²SCAN+rVV10", "program": "our DFT code", "energy_above_hull_meV_per_atom": 28, "magnetic_order": "none"}, "notes_on_the_results": {"notes": ["Part of Al 3p lies far down, among the s bands, which pull its lower mark down to −10.7 eV, and can pull its centre too, which comes out at −4.88 eV, so neither is given as a value.", "The highest energy at which Ba 5p holds most of the states is −12.81 eV, and the next band begins 1.30 eV above that.", "The remaining notes are on the crystal's structure and ground state.", "The ground state's band edges weren't searched for again with spin–orbit coupling, so its gap with that may be too wide."]}, "run_times": {"this_property": ["Our DFT code, r²SCAN+rVV10 single point with density of states, 2 runs (22 atoms, 3×3×3 k-mesh, 294-point k-mesh for the density of states): 1.8 to 2.0 min each on 16 vCPUs (AMD EPYC).", "Of these, the runs added for the analysis of the shells (methods run: r²SCAN+rVV10) used 32 vCPU-minutes.", "Of these, the runs added for the analysis of the band edges (methods run: r²SCAN+rVV10) used 28 vCPU-minutes.", "A calculation may also rest on runs that weren't added for it."]}}